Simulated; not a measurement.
{"material": "R-3m KHoS₂(10-14) on Pnma SnS(100)", "family": "junctions of semiconductors and insulators", "design": {"substrate": "SnS", "film": "KHoS2", "fit": 1}, "method": "One abrupt interface between two stoichiometric slabs in vacuum, at 0 K, with the film strained to the substrate. Indices are on the axes of each space group's standard setting. Each crystal was relaxed beforehand in r²SCAN+rVV10 in VASP. The learned potential PET-MAD ranked its faces and endings, and with D3 chose the arrangement, and but for magnetic metals and some other magnets set the film's thinning and inner displacements and each slab's far face, which DFT holds as they are. r²SCAN+rVV10 in our DFT code (PAW, 480 eV, dipole correction) relaxed up to 6 Å on each side of the interface, and the same atoms of each slab alone, for up to three pairs of endings. The values are those of the pair with the highest work of separation less the cost of its two cuts, which is the potential's less what the bare slabs gain in DFT. Band edges are those of the unstrained bulk crystals in HSE06, plus any spin–orbit shift, lined up by the atoms' potentials in each slab's middle, and followed to the interface along any field there. The spin–orbit shifts of SnS and KHoS₂ are from r²SCAN in VASP.", "check_against_measurements": {"summary": "The valence offsets were compared with published measurements on 103 pairs, whatever face was measured, and the conduction offsets on 40, many of them derived from measured gaps. They were 0.91 and 0.93 eV off (root mean square). Half of the valence offsets were within 0.38 eV, but 19 missed by over 1 eV, and the worst by 3.9 eV. Sorted afterwards, those with a face that is said to be made neutral by a partly filled plane, or with a warning of a field, did no better than predicting no change, and those with a gap of over 6 eV were about 1.2 eV off. The work and the dipole are unchecked. About a fifth of the library was added after this comparison: most of its magnets, ordered alloys and semimetals, every crystal of over 24 atoms, and those with Pr, Nd or a noble gas.", "properties": {"valence offset": {"bar": "missed, with a mean error in a change of 0.92 eV, against a bar of 0.35 and 1.76 for predicting no change", "least_change_taken_as_resolved": "0.95 eV"}, "conduction offset": {"bar": "missed, with a mean error in a change of 0.70 eV, against a bar of 0.35 and 1.42 for predicting no change", "least_change_taken_as_resolved": "0.95 eV"}}}, "known_limit": "Where our DFT code holds a lanthanide's 4f shell in the core, it uses pslibrary's PAW files with an added f projector. That projector was set by agreement with VASP, so a repeat in VASP isn't wholly independent. Our DFT code often warns that a k-mesh, which is shifted off Γ, lacks the crystal's symmetry. For 107 bulk crystals with that warning, the HSE06 gaps were within 0.1 eV of VASP's. Its effect on the slabs is untested.", "warnings": ["The 4f electrons of Ho are held in the core, as for a trivalent atom, by pslibrary's PAW files with an added f projector that was set by agreement with VASP.", "Nothing tests how far the two crystals would react in time, or whether this interface could be grown. Other faces, endings or oxygen contents can give very different values."], "caution": "Some of these results are doubtful; see the notes after them.", "substrate": {"formula": "SnS", "space_group": "Pnma", "lattice_lengths_A": [11.164, 3.962, 4.426], "face": "(100)", "cells_in_the_ending": 1, "outer_planes_before_relaxing": "Sn, S at 0.3 Å, S at 2.6 Å, Sn at 2.9 Å", "on_the_relaxed_bare_face": "each element's outermost atom lies at a depth of 0.0 Å for Sn and 0.4 Å for S", "hse06_gap_eV": 1.13, "r2scan_rvv10_gap_without_spin_orbit_coupling_eV": 1.05, "spin_orbit_coupling_included": true, "bare_ionisation_energy_eV": 4.7, "bare_electron_affinity_eV": 3.57}, "film": {"formula": "KHoS2", "space_group": "R-3m", "lattice_lengths_A": [4.0, 4.0, 21.816], "face": "(10-14)", "cells_in_the_ending": 1, "outer_planes_before_relaxing": "KHoS, S at 0.4 Å, KHoS at 3.0 Å", "on_the_relaxed_bare_face": "each element's outermost atom lies at a depth of 0.0 Å for K, 0.0 Å for S and 0.4 Å for Ho", "note": "The lattice lengths are the unstrained crystal's, and the bare levels the strained film's.", "hse06_gap_eV": 3.18, "r2scan_rvv10_gap_without_spin_orbit_coupling_eV": 2.65, "spin_orbit_coupling_included": true, "bare_ionisation_energy_eV": 5.43, "bare_electron_affinity_eV": 2.25}, "fit": "1 cell of KHoS₂(10-14) on 2 of SnS(100), with [1-210] along [010], in 35.1 Å² and 60 atoms; the film is strained by +2.8% and −0.9% in the plane and −0.2% along its normal", "values": {"valence_offset_eV": -1.39, "conduction_offset_eV": 0.66, "work_of_separation_J_per_m2": 0.48, "shortest_distance_across_A": 2.83, "interface_dipole_eV": -0.66, "alignment": "straddling (type I), with the lower conduction edge in SnS and the higher valence edge in SnS"}, "standard_errors": {}, "definitions": {"valence_offset_eV": "The film's valence edge less the substrate's.", "conduction_offset_eV": "The film's conduction edge less the substrate's.", "work_of_separation_J_per_m2": "The energy to part the interface into two relaxed slabs, with the film still strained.", "shortest_distance_across_A": "The shortest distance between an atom of the substrate and one of the film.", "interface_dipole_eV": "How far joining raises the film's levels against the substrate's, from where a common vacuum level puts them."}, "search": ["the learned potential PET-MAD, with D3's dispersion, relaxed 32 placings, and has a work of separation of 0.50 J/m² for this one", "SnS ends, before relaxing and in one cell of its face, in Sn, S at 0.3 Å, S at 2.6 Å, Sn at 2.9 Å", "KHoS₂ ends, before relaxing and in one cell of its face, in KHoS, S at 0.4 Å, KHoS at 3.0 Å", "the potential has no spin, and was given Y in place of Ho"], "other_endings": [], "bonding": "shortest distance across 2.83 Å (S–Sn, the film's atom first); contacts within 1.17 times their covalent radii and 0.7 Å of both atoms' shortest: S–Sn 2.9 per nm² at 2.83 Å, Ho–S 2.9 per nm² at 3.04 Å, K–S 2.9 per nm² at 3.23 Å", "structure": {"cell_A": [[3.962, 0.0, 0.0], [0.0, 8.852, 0.0], [0.0, 0.0, 53.76]], "symbols": "Sn S S Sn Sn S S Sn Sn S S Sn Sn S S Sn Sn S S Sn Sn S S Sn Sn S S Sn Sn S S Sn S K Ho S S K Ho S S K Ho S S K Ho S S K Ho S S K Ho S S K Ho S", "substrate_atoms": 32, "positions_from_the_learned_potential_A": [[2.97, 3.97, 6.69], [0.99, 2.23, 7.05], [2.96, 4.43, 9.25], [0.98, 1.74, 9.6], [2.97, 2.77, 12.3], [0.99, 0.07, 12.64], [2.97, 2.28, 14.89], [0.99, 0.56, 15.23], [2.97, 3.87, 17.88], [0.99, 2.14, 18.23], [2.97, 4.36, 20.47], [0.99, 1.66, 20.82], [2.98, 2.91, 23.43], [1.0, 0.1, 23.71], [2.99, 2.36, 26.08], [1.01, 0.55, 26.28], [2.97, 8.39, 6.69], [0.99, 6.66, 7.05], [2.96, 0.01, 9.25], [0.98, 6.16, 9.6], [2.97, 7.2, 12.3], [0.99, 4.5, 12.64], [2.97, 6.71, 14.89], [0.99, 4.98, 15.23], [2.97, 8.3, 17.88], [0.99, 6.57, 18.23], [2.97, 8.78, 20.47], [0.99, 6.08, 20.82], [2.99, 7.22, 23.54], [1.0, 4.62, 23.69], [2.99, 6.79, 26.37], [1.01, 4.94, 26.48], [1.01, 2.91, 47.07], [3.0, 5.47, 47.06], [2.99, 1.14, 46.71], [1.02, 8.04, 46.75], [2.99, 1.0, 44.06], [1.01, 3.54, 44.0], [1.01, 7.9, 44.0], [3.0, 6.02, 43.83], [1.01, 7.93, 41.23], [2.99, 1.57, 41.05], [3.0, 5.99, 41.05], [1.02, 4.06, 40.87], [2.99, 6.02, 38.31], [1.01, 8.51, 38.13], [1.01, 4.09, 38.13], [3.0, 2.15, 37.95], [1.01, 4.11, 35.4], [2.99, 6.6, 35.21], [3.0, 2.18, 35.21], [1.02, 0.25, 35.03], [2.99, 2.16, 32.44], [1.01, 4.67, 32.31], [1.01, 0.25, 32.28], [2.99, 7.19, 32.12], [1.01, 0.19, 29.52], [2.99, 2.7, 29.25], [2.99, 7.13, 29.39], [1.01, 5.28, 29.3]], "relaxed_positions_A": [[2.97, 3.97, 6.69], [0.99, 2.23, 7.05], [2.96, 4.43, 9.25], [0.98, 1.74, 9.6], [2.97, 2.77, 12.3], [0.99, 0.07, 12.64], [2.97, 2.28, 14.89], [0.99, 0.56, 15.23], [2.97, 3.87, 17.88], [0.99, 2.14, 18.23], [2.97, 4.36, 20.47], [0.99, 1.66, 20.82], [2.98, 2.92, 23.42], [1.0, 0.09, 23.7], [2.98, 2.34, 26.04], [1.0, 0.56, 26.27], [2.97, 8.39, 6.69], [0.99, 6.66, 7.05], [2.96, 0.01, 9.25], [0.98, 6.16, 9.6], [2.97, 7.2, 12.3], [0.99, 4.5, 12.64], [2.97, 6.71, 14.89], [0.99, 4.98, 15.23], [2.97, 8.3, 17.88], [0.99, 6.57, 18.23], [2.97, 8.78, 20.47], [0.99, 6.08, 20.82], [2.98, 7.2, 23.54], [1.0, 4.63, 23.7], [2.98, 6.79, 26.38], [1.0, 4.96, 26.5], [1.01, 2.89, 47.04], [3.0, 5.45, 47.03], [2.99, 1.12, 46.67], [1.01, 8.02, 46.72], [2.99, 0.98, 44.03], [1.01, 3.52, 43.96], [1.01, 7.88, 43.97], [2.99, 6.0, 43.8], [1.01, 7.91, 41.2], [2.99, 1.55, 41.02], [2.99, 5.97, 41.02], [1.01, 4.04, 40.84], [2.99, 6.0, 38.28], [1.01, 8.49, 38.1], [1.01, 4.07, 38.1], [2.99, 2.14, 37.92], [1.01, 4.09, 35.36], [2.99, 6.58, 35.18], [2.99, 2.16, 35.18], [1.01, 0.23, 35.0], [2.99, 2.14, 32.43], [1.01, 4.66, 32.3], [1.01, 0.25, 32.27], [2.99, 7.21, 32.1], [1.01, 0.18, 29.53], [2.99, 2.7, 29.25], [2.99, 7.14, 29.4], [1.01, 5.3, 29.31]], "largest_force_eV_per_A": 0.025}, "notes_on_the_results": {"warnings": ["The comparison with measurements had no search of the whole zone, and took every spin–orbit shift from r²SCAN, so it doesn't test how the edges of SnS are found here."]}, "run_times": ["structure search with the learned potential PET-MAD and D3 (60 atoms): 63 s on 16 vCPUs (AMD EPYC).", "r²SCAN+rVV10 potentials and edges of a bulk crystal in our DFT code, 2 runs (4 to 8 atoms): 6 to 8 s each on 16 vCPUs (AMD EPYC, Intel Xeon).", "HSE06 band edges of a bulk crystal in our DFT code (8 atoms): 20 s on 16 vCPUs (Intel Xeon).", "HSE06 band edges of a bulk crystal in our DFT code (4 atoms): 18 s on 16 vCPUs (AMD EPYC).", "r²SCAN+rVV10 relaxation of a slab in our DFT code, 3 runs (28 to 60 atoms): 30 to 94 s each on 16 vCPUs (Intel Xeon).", "r²SCAN+rVV10 single point of a slab in our DFT code, 3 runs (28 to 60 atoms): 45 to 91 s each on 16 vCPUs (Intel Xeon).", "HSE06 band edges of SnS, at listed points and over the zone, in our DFT code (8 atoms): 13 s on 16 vCPUs (AMD EPYC).", "HSE06 band edges of KHoS₂, at listed points and over the zone, in our DFT code (4 atoms): 15 s on 16 vCPUs (Intel Xeon)."]}